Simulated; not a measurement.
{"formula": "Na4OsN3", "space_group": "Cc", "property": "Bader charges", "method": {"name": "r²SCAN, with Bader's analysis of the density", "program": "our DFT code", "known_error": "In our tests on over 100 crystals, our DFT code's and VASP's mean charges of an element differed by 0.01 e in the median, and by about 0.3 e at most, in perchlorates, where our DFT code's match a calculation with all the electrons."}, "notes": ["A Bader charge is not an oxidation state: in a salt it's usually smaller, and in an alloy it also counts how the atoms share the space.", "Our own script averages the atoms' charges, and gives any maximum of the density on a bond between two like atoms of a non-metal or metalloid to those atoms.", "The values leave out spin–orbit coupling.", "The remaining notes are on the crystal's structure and ground state.", "r²SCAN can choose the wrong magnetic order, or give one to a crystal that really has none."], "caution": "The crystal's structure or ground state is in some doubt; see the notes after the results.", "values": {"mean_charges_e": {"Na": 0.84, "Os": 0.98, "N": -1.45}, "mean_basin_volumes_Å3": {"Na": 9.5, "Os": 25.9, "N": 21.5}}, "structure": {"cell": {"a": 10.872, "b": 5.966, "c": 8.691, "beta": 114.33}, "sites": [["Na", "4a", 0, 0.1541, 0], ["Na", "4a", 0.0754, 0.3072, 0.6764], ["Na", "4a", 0.1909, 0.1659, 0.4051], ["Na", "4a", 0.2767, 0.3282, 0.0672], ["Os", "4a", 0.4051, 0.156, 0.7871], ["N", "4a", 0.0606, 0.5003, 0.9151], ["N", "4a", 0.2472, 0.0143, 0.6935], ["N", "4a", 0.446, 0.4316, 0.7409]], "relaxed_in": "r²SCAN", "starting_structure": "a guess, made by putting other elements into another crystal's structure, and relaxing or resizing it with learned potentials"}, "ground_state": {"method": "r²SCAN", "program": "our DFT code", "energy_above_hull_meV_per_atom": 12, "magnetic_order": "antiferromagnetic"}, "notes_on_the_results": {"notes": ["The remaining notes are on the crystal's structure and ground state.", "Where a spin is spread over several atoms, as here, the gap in r²SCAN was typically about half of HSE06's in our tests."]}, "run_times": {"this_property": ["Our DFT code, r²SCAN single point with Bader charges (16 atoms, 189 k-points, spin-polarised): 97 s on 16 vCPUs (Intel Xeon)."]}}